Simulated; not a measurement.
{"material": "Immm V₃B₄(001) on I4/m Ga₂Te₅(121)", "family": "metals on semiconductors and insulators", "design": {"substrate": "Ga2Te5", "film": "V3B4", "fit": 1}, "method": "One abrupt interface between two stoichiometric slabs in vacuum, at 0 K, with the film strained to the substrate. Each crystal was relaxed beforehand in r²SCAN+rVV10 in VASP. The learned potential PET-MAD ranked its faces and endings, and with D3 chose the arrangement, and but for a ferromagnet set the film's thinning and inner displacements and each slab's far face, which DFT holds as they are. r²SCAN+rVV10 in our DFT code (PAW, 480 eV, dipole correction) relaxed up to 6 Å on each side of the interface, and the same atoms of each slab alone, for up to three pairs of endings. The values are those of the pair with the highest work of separation less what its two cuts cost in the potential. Band edges are those of the unstrained bulk crystals in HSE06, plus any spin–orbit shift from r²SCAN in VASP, lined up by the atoms' potentials in each slab's middle, and followed to the interface along any field there.", "check_against_measurements": {"summary": "The barriers were compared with published measurements on 249 pairs, whatever face was measured and with a pair's two barriers related by its measured gap, and were 0.45 eV off for electrons and 0.53 for holes (root mean square), with the largest misses on wide gaps. Their differences between two substrates under one metal beat predicting none, though for electrons only narrowly without the gaps of over 5 eV, but those between two metals on one substrate didn't: they were 0.44 eV off against 0.38, though 70% of those measured at 0.2 eV or more had the right sign. The works were compared with those of 62 pairs, mostly from liquid drops on ceramics or glass and then raised by 28% (the median by which the solid metals' calculated surface energies exceed their liquids' measured surface tensions), and were 0.76 J/m² too high on average, most of all on nitrides, SiC and diamond, and their differences were worse than predicting none (1.04 against 0.54 J/m²). The dipole is unchecked. Where two metals' barriers were calculated to differ by 0.65 eV or more, the measured difference was typically a third of that, so a ranking of metals is the calculation's, and may not hold in real contacts. The 25 electron barriers that were calculated at 0.6 eV or less, with 1.5 eV or more for holes, were 0.5 eV too low on average. About a fifth of the library was added after this comparison: most of its magnets, ordered alloys and semimetals, every crystal of over 24 atoms, and those with Pr, Nd or a noble gas. Eleven electron barriers with those metals, seven of them Cr's, were then 0.77 eV off, or 0.43 without Cr on BN, which was 2.2 eV too low. Three more were stopped unfinished.", "properties": {"electron barrier": {"bar": "missed, with an error in a change of substrate of 0.63 eV, against a bar of 0.40 and 1.31 for predicting no change", "least_change_taken_as_resolved": "0.65 eV"}, "hole barrier": {"bar": "missed, with an error in a change of substrate of 0.80 eV, against a bar of 0.40 and 1.71 for predicting no change", "least_change_taken_as_resolved": "0.8 eV"}}, "failed": {"a barrier's change between two metals on one substrate": "an error of 0.44 eV, against a bar of 0.40 and 0.38 for predicting no change", "work of separation": "an error in a change of 1.04 J/m², against a bar of 0.45 and 0.54 for predicting no change"}}, "warnings": ["Nothing tests whether the two crystals would react, or whether this interface could be grown. Other faces, endings or oxygen contents can give very different values."], "caution": "Some of these results are doubtful; see the notes after them.", "substrate": {"formula": "Ga2Te5", "space_group": "I4/m", "lattice_lengths_A": [8.016, 8.016, 6.861], "face": "(121)", "cells_in_the_ending": 1, "outer_planes_before_relaxing": "Ga, Te at 0.3 Å, Te₃ at 0.8 Å, Te at 1.3 Å", "hse06_gap_eV": 1.5, "spin_orbit_coupling_included": true, "bare_ionisation_energy_eV": 5.74, "bare_electron_affinity_eV": 4.24}, "film": {"formula": "V3B4", "space_group": "Immm", "lattice_lengths_A": [2.967, 3.022, 13.148], "face": "(001)", "cells_in_the_ending": 1, "outer_planes_before_relaxing": "V, B at 0.7 Å, B at 1.6 Å, V at 2.5 Å", "bare_work_function_eV": 4.18}, "fit": "8 cells of V₃B₄(001) on 1 of Ga₂Te₅(121), with [1-20] along [1-11], in 69.4 Å² and 161 atoms; the film is strained by −0.8% and −2.5% in the plane and +0.8% along its normal", "values": {"electron_barrier_eV": 0.17, "hole_barrier_eV": 1.33, "work_of_separation_J_per_m2": 2.72, "shortest_distance_across_A": 2.43, "interface_dipole_eV": -0.23}, "standard_errors": {"electron_barrier_eV": 0.2, "hole_barrier_eV": 0.2}, "definitions": {"electron_barrier_eV": "The substrate's conduction edge less the Fermi level.", "hole_barrier_eV": "The Fermi level less the substrate's valence edge.", "work_of_separation_J_per_m2": "The energy to part the interface into two relaxed slabs, with the film still strained.", "shortest_distance_across_A": "The shortest distance between an atom of the substrate and one of the film.", "interface_dipole_eV": "How far joining raises the film's levels against the substrate's, from where a common vacuum level puts them.", "standard_errors": "Rough allowances for tied endings, a field in a slab or charge in r²SCAN's bands. They aren't statistical, and leave out the method's own error."}, "search": ["the learned potential PET-MAD, with D3's dispersion, relaxed 32 placings, and has a work of separation of 3.01 J/m² for this one", "Ga₂Te₅ ends, before relaxing and in one cell of its face, in Ga, Te at 0.3 Å, Te₃ at 0.8 Å, Te at 1.3 Å", "V₃B₄ ends, before relaxing and in one cell of its face, in V, B at 0.7 Å, B at 1.6 Å, V at 2.5 Å"], "other_endings": [], "bonding": "shortest distance across 2.43 Å (B–Ga, the film's atom first); contacts within 1.17 times their covalent radii and 0.7 Å of both atoms' shortest: V–Ga 5.8 per nm² at 2.44–3.04 Å, B–Te 1.4 per nm² at 2.60 Å, V–Te 21.6 per nm² at 2.66–3.29 Å", "structure": {"cell_A": [[6.626, 0.0, 0.0], [1.297, 10.472, 0.0], [0.0, 0.0, 48.0]], "symbols": "Ga Te Te Te Te Te Ga Ga Te Te Te Te Te Ga Ga Te Te Te Te Te Ga Ga Te Te Te Te Te Ga Ga Te Te Te Te Te Ga Ga Te Te Te Te Te Ga Ga Te Te Te Te Te Ga V B B V B B V V B B V B B V V B B V B B V V B B V B B V V B B V B B V V B B V B B V V B B V B B V V B B V B B V V B B V B B V V B B V B B V V B B V B B V V B B V B B V V B B V B B V V B B V B B V V B B V B B V V B B V B B V", "substrate_atoms": 49, "positions_from_the_learned_potential_A": [[6.49, 5.46, 8.05], [4.11, 6.01, 7.34], [2.81, 0.03, 7.76], [5.68, 1.81, 8.09], [1.37, 3.42, 7.9], [7.56, 7.82, 8.43], [4.9, 8.17, 8.58], [2.09, 0.23, 10.24], [6.04, 0.56, 10.56], [5.9, 4.99, 10.99], [1.78, 6.8, 11.15], [4.27, 8.41, 11.2], [2.84, 2.4, 11.58], [6.87, 2.73, 11.9], [5.09, 5.2, 13.49], [2.48, 5.51, 13.79], [2.35, 9.96, 14.16], [3.55, 1.2, 14.28], [6.05, 2.92, 14.41], [5.92, 7.36, 14.78], [3.31, 7.67, 15.08], [1.54, 10.14, 16.67], [5.55, 10.45, 16.97], [4.13, 4.42, 17.33], [6.63, 6.14, 17.46], [2.5, 7.85, 17.59], [1.07, 1.82, 17.95], [5.09, 2.13, 18.26], [3.31, 4.6, 19.85], [0.7, 4.91, 20.15], [7.2, 9.36, 20.51], [1.78, 0.6, 20.64], [4.27, 2.32, 20.77], [4.15, 6.76, 21.13], [1.54, 7.07, 21.43], [6.43, 9.8, 23.02], [3.83, 9.95, 23.47], [2.26, 3.73, 23.38], [4.66, 5.45, 23.54], [7.27, 7.3, 23.94], [6.05, 1.36, 24.37], [3.47, 1.7, 24.61], [1.33, 5.05, 25.48], [6.08, 3.88, 26.99], [5.81, 9.78, 27.03], [2.53, 9.17, 27.34], [2.67, 2.27, 27.34], [3.28, 5.91, 27.04], [6.62, 7.33, 27.55], [5.26, 10.24, 40.66], [1.98, 0.42, 40.12], [3.94, 9.58, 39.15], [3.3, 1.07, 38.25], [3.94, 9.58, 37.42], [1.98, 0.42, 36.49], [2.64, 2.38, 35.8], [4.63, 1.73, 34.16], [2.64, 2.39, 33.49], [3.31, 1.07, 32.57], [3.94, 9.58, 31.7], [3.31, 1.07, 30.84], [2.64, 2.38, 30.01], [1.98, 0.45, 29.25], [6.61, 1.07, 40.66], [4.63, 1.73, 40.12], [5.29, 0.42, 39.15], [5.95, 2.38, 38.25], [5.29, 0.42, 37.42], [4.63, 1.73, 36.49], [5.28, 3.69, 35.8], [0.65, 3.04, 34.16], [5.29, 3.69, 33.48], [5.95, 2.38, 32.54], [5.29, 0.42, 31.69], [5.95, 2.37, 30.8], [5.27, 3.66, 29.91], [4.59, 1.69, 29.19], [2.64, 2.38, 40.66], [0.65, 3.03, 40.12], [1.31, 1.73, 39.15], [1.97, 3.69, 38.25], [1.31, 1.73, 37.42], [0.65, 3.04, 36.49], [1.3, 5.0, 35.8], [3.3, 4.35, 34.16], [1.3, 5.0, 33.48], [1.97, 3.7, 32.55], [1.31, 1.73, 31.7], [1.97, 3.71, 30.82], [1.31, 5.0, 29.87], [0.69, 3.03, 29.19], [5.28, 3.69, 40.66], [3.29, 4.34, 40.12], [3.96, 3.04, 39.15], [4.62, 5.0, 38.25], [3.96, 3.04, 37.42], [3.29, 4.35, 36.49], [3.95, 6.31, 35.8], [5.94, 5.66, 34.16], [3.95, 6.31, 33.48], [4.62, 5.0, 32.54], [3.97, 3.04, 31.7], [4.62, 4.99, 30.8], [3.97, 6.32, 29.92], [3.29, 4.32, 29.19], [1.3, 5.0, 40.66], [5.94, 5.65, 40.12], [6.61, 4.35, 39.15], [7.26, 6.31, 38.25], [6.61, 4.35, 37.42], [5.94, 5.65, 36.49], [6.6, 7.62, 35.8], [1.96, 6.96, 34.16], [6.6, 7.61, 33.48], [7.27, 6.31, 32.53], [6.61, 4.34, 31.67], [7.27, 6.31, 30.78], [6.59, 7.62, 29.87], [5.94, 5.59, 29.18], [3.95, 6.31, 40.66], [1.96, 6.96, 40.12], [2.63, 5.65, 39.15], [3.29, 7.62, 38.25], [2.63, 5.66, 37.42], [1.96, 6.96, 36.49], [2.62, 8.93, 35.8], [4.61, 8.27, 34.16], [2.62, 8.93, 33.48], [3.29, 7.62, 32.55], [2.63, 5.66, 31.67], [3.29, 7.62, 30.81], [2.62, 8.95, 29.99], [2.0, 7.01, 29.16], [6.6, 7.62, 40.66], [4.61, 8.27, 40.12], [5.27, 6.96, 39.15], [5.93, 8.93, 38.25], [5.27, 6.96, 37.42], [4.61, 8.27, 36.49], [5.27, 10.24, 35.8], [7.26, 9.58, 34.16], [5.27, 10.23, 33.49], [5.93, 8.92, 32.55], [5.28, 6.96, 31.67], [5.92, 8.92, 30.8], [5.25, 10.24, 29.96], [4.58, 8.34, 29.15], [2.62, 8.93, 40.66], [7.25, 9.58, 40.12], [1.3, 8.27, 39.15], [1.95, 10.24, 38.25], [1.3, 8.27, 37.42], [7.26, 9.58, 36.49], [6.62, 1.07, 35.8], [1.98, 0.42, 34.16], [6.61, 1.08, 33.49], [1.95, 10.24, 32.56], [1.3, 8.27, 31.69], [1.95, 10.26, 30.83], [6.61, 1.08, 29.88], [7.26, 9.6, 29.24]], "relaxed_positions_A": [[6.49, 5.46, 8.05], [4.11, 6.01, 7.34], [2.81, 0.03, 7.76], [5.68, 1.81, 8.09], [1.37, 3.42, 7.9], [7.56, 7.82, 8.43], [4.9, 8.17, 8.58], [2.09, 0.23, 10.24], [6.04, 0.56, 10.56], [5.9, 4.99, 10.99], [1.78, 6.8, 11.15], [4.27, 8.41, 11.2], [2.84, 2.4, 11.58], [6.87, 2.73, 11.9], [5.09, 5.2, 13.49], [2.48, 5.51, 13.79], [2.35, 9.96, 14.16], [3.55, 1.2, 14.28], [6.05, 2.92, 14.41], [5.92, 7.36, 14.78], [3.31, 7.67, 15.08], [1.54, 10.14, 16.67], [5.55, 10.45, 16.97], [4.13, 4.42, 17.33], [6.63, 6.14, 17.46], [2.5, 7.85, 17.59], [1.07, 1.82, 17.95], [5.09, 2.13, 18.26], [3.31, 4.6, 19.85], [0.7, 4.91, 20.15], [7.2, 9.36, 20.51], [1.78, 0.6, 20.64], [4.27, 2.32, 20.77], [4.15, 6.76, 21.13], [1.54, 7.07, 21.43], [6.43, 9.78, 23.04], [3.81, 9.98, 23.42], [2.28, 3.76, 23.4], [4.66, 5.49, 23.57], [7.29, 7.32, 23.9], [5.99, 1.4, 24.32], [3.4, 1.72, 24.7], [1.22, 4.98, 25.55], [5.96, 3.82, 27.07], [5.89, 9.53, 26.9], [2.62, 9.14, 27.43], [2.64, 2.23, 27.41], [3.19, 5.88, 27.01], [6.64, 7.17, 27.51], [5.26, 10.24, 40.72], [1.98, 0.42, 40.18], [3.94, 9.59, 39.21], [3.3, 1.08, 38.31], [3.94, 9.59, 37.47], [1.98, 0.42, 36.54], [2.64, 2.39, 35.85], [4.63, 1.73, 34.21], [2.64, 2.39, 33.53], [3.31, 1.08, 32.6], [3.94, 9.59, 31.74], [3.31, 1.08, 30.87], [2.64, 2.4, 30.03], [1.97, 0.45, 29.3], [6.61, 1.08, 40.72], [4.63, 1.73, 40.18], [5.29, 0.42, 39.21], [5.95, 2.39, 38.31], [5.29, 0.42, 37.47], [4.63, 1.73, 36.54], [5.28, 3.7, 35.85], [0.65, 3.04, 34.21], [5.29, 3.7, 33.53], [5.95, 2.39, 32.59], [5.29, 0.42, 31.73], [5.95, 2.38, 30.85], [5.25, 3.66, 29.96], [4.62, 1.73, 29.24], [2.64, 2.39, 40.72], [0.65, 3.04, 40.18], [1.31, 1.73, 39.21], [1.97, 3.7, 38.31], [1.31, 1.73, 37.47], [0.65, 3.04, 36.54], [1.3, 5.01, 35.85], [3.3, 4.35, 34.21], [1.3, 5.01, 33.52], [1.97, 3.7, 32.59], [1.31, 1.73, 31.74], [1.97, 3.71, 30.85], [1.31, 5.0, 29.91], [0.65, 3.03, 29.24], [5.28, 3.7, 40.72], [3.29, 4.35, 40.18], [3.96, 3.04, 39.21], [4.62, 5.01, 38.31], [3.96, 3.04, 37.47], [3.29, 4.35, 36.54], [3.95, 6.31, 35.85], [5.94, 5.66, 34.21], [3.95, 6.31, 33.52], [4.62, 5.01, 32.58], [3.96, 3.04, 31.74], [4.61, 5.0, 30.83], [3.99, 6.33, 29.92], [3.28, 4.35, 29.2], [1.3, 5.0, 40.72], [5.94, 5.66, 40.18], [6.61, 4.35, 39.21], [7.26, 6.31, 38.31], [6.61, 4.35, 37.47], [5.94, 5.66, 36.54], [6.6, 7.62, 35.85], [1.96, 6.97, 34.21], [6.6, 7.62, 33.52], [7.27, 6.31, 32.57], [6.61, 4.35, 31.71], [7.27, 6.31, 30.81], [6.6, 7.61, 29.9], [5.94, 5.57, 29.22], [3.95, 6.31, 40.72], [1.96, 6.97, 40.18], [2.63, 5.66, 39.21], [3.29, 7.62, 38.31], [2.63, 5.66, 37.47], [1.96, 6.97, 36.54], [2.62, 8.93, 35.85], [4.61, 8.28, 34.21], [2.62, 8.93, 33.53], [3.29, 7.62, 32.58], [2.63, 5.66, 31.71], [3.3, 7.62, 30.84], [2.63, 8.95, 30.02], [2.02, 6.99, 29.18], [6.6, 7.62, 40.72], [4.61, 8.27, 40.18], [5.27, 6.97, 39.21], [5.93, 8.93, 38.31], [5.27, 6.97, 37.47], [4.61, 8.28, 36.54], [5.27, 10.24, 35.85], [7.26, 9.59, 34.21], [5.27, 10.24, 33.53], [5.93, 8.93, 32.58], [5.28, 6.97, 31.71], [5.93, 8.93, 30.82], [5.25, 10.26, 29.95], [4.6, 8.34, 29.18], [2.62, 8.93, 40.72], [7.25, 9.58, 40.18], [1.3, 8.28, 39.21], [1.95, 10.24, 38.31], [1.3, 8.28, 37.47], [7.26, 9.59, 36.54], [6.62, 1.08, 35.85], [1.98, 0.42, 34.21], [6.61, 1.08, 33.53], [1.95, 10.24, 32.6], [1.3, 8.28, 31.73], [1.94, 10.25, 30.87], [6.6, 1.07, 29.92], [7.25, 9.59, 29.24]], "largest_force_eV_per_A": 0.059}, "notes_on_the_results": {"known_limit": "The crystals have begun to react or mix, which the values include, where atoms have lost at least half of their shortest bonds to their own crystal and are bonded to the other: 2 Te of Ga₂Te₅ (from Ga to V) and 1 Te of Ga₂Te₅ (from Te to V). Against measurements of liquid metals on crystals with a gap, this method's works of separation did worse than predicting no change. They are those of ideal, clean faces, and can be many times the measured ones, above all on diamond, SiC and nitrides.", "warnings": ["The Fermi level has reached r²SCAN's own conduction band, whose carriers hold it back, so the barriers are less sure. The edges are read just behind the relaxed atoms.", "The interface has rearranged, moving an atom of Te in Ga₂Te₅ by 1.9 Å. The work includes that, and another search could end elsewhere."]}, "run_times": ["structure search with the learned potential PET-MAD and D3 (161 atoms): 336 s on 16 vCPUs (AMD EPYC).", "r²SCAN+rVV10 potentials and edges of a bulk crystal in our DFT code (7 atoms): 7 s on 16 vCPUs (Intel Xeon).", "HSE06 band edges of a bulk crystal in our DFT code (7 atoms): 8 s on 16 vCPUs (AMD EPYC).", "r²SCAN+rVV10 relaxation of a slab in our DFT code, 3 runs (49 to 161 atoms): 60 to 620 s each on 16 vCPUs (AMD EPYC, Intel Xeon).", "r²SCAN+rVV10 single point of a slab in our DFT code (161 atoms): 254 s on 60 vCPUs (AMD EPYC).", "r²SCAN+rVV10 single point of a slab in our DFT code, 2 runs (49 to 112 atoms): 100 to 116 s each on 16 vCPUs (AMD EPYC)."]}